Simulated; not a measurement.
{"property": "how strain changes a point defect's energies", "host": "crystalline InGaZnO4 with Ga and Zn ordered", "formula": "InGaZnO4", "defect": "Li on a site of Zn paired with Si on a site of Ga", "symbol": "Li_Zn–Si_Ga", "method": "Plane-wave PAW DFT, in a supercell of 168 sites with one k-point away from Γ, Gaussian smearing of 0.01 eV and no symmetry, at 0 K and without vibrations, dispersion or spin–orbit coupling. Each charge starts from its own lowest site, structure and spin, which a search of many sites, rebonded shapes and random moves had found in r²SCAN and HSE06, without strain and with an older build. HSE06 relaxed the atoms to 0.005 eV/Å without strain, and to 0.01 at each strain of the series. DD-r²SCAN, r²SCAN and HSEsol each moved the atoms again, without strain. Each method has its own lattice and elastic constants, and its cutoff's middle is 510 eV in HSE06, 570 eV in DD-r²SCAN, 570 eV in r²SCAN and 570 eV in HSEsol. DD-r²SCAN is a dielectric-dependent global hybrid on r²SCAN, whose 24.7% of exact exchange is the inverse of r²SCAN's optical permittivity. Each relaxed cell was searched for lower electronic states, with an open shell's net spin held. A strained one starts from the unstrained structure and magnetic order, so another form may come lower under strain. Dipoles come from the stress less the perfect supercell's, averaged over the defect's own symmetry. Charged formation energies have Kumagai and Oba's correction, with r²SCAN's static permittivity and its slope in the strain. Their dipoles take the band edge's own slope, in place of the program's estimated offset.", "known_error": "Against measurements, and as a share of their mean size, HSE06 missed the volumes of 12 dopants in Si, Ge, GaAs and diamond by 20% on average, the pressure shifts of 16 levels in Si, Ge, GaAs and InP by 19%, and the traceless dipoles of 6 defects in Si and diamond by 26%, with every clear sign right. Most of those levels' shifts are largely the band's own. No other host was checked, and so no oxide or nitride.", "definitions": "Strain and stress are positive in tension. The conventional cell's a lies along x and its b in the plane of x and y, and tensors are listed as xx, yy, zz, yz, xz and xy. The elastic dipole is minus the formation energy's slope in the strain, with the atoms' chemical potentials fixed. The relaxation volume is that energy's slope in the pressure, where 1 Å³ is 6.24 meV/GPa. It's the crystal's change of volume at a fixed number of sites. An atom's listed neighbours are only its nearest, and may leave out bonds that are over about a tenth longer. A charged defect's values depend on where its electrons go, and have the Fermi level tied to the valence band's top unless they name the conduction band. Where a strain splits either edge, dipoles and slopes take its mean, while the series takes the highest valence state and the lowest conduction one. Under biaxial strain the crystal is a film on the named plane with a free face, and under uniaxial stress a bar along the named direction with free sides, both by linear elasticity. The values hold only for the printed form and its copies under the host's symmetry. Any form on an unlike site or along an unlike bond wasn't strained, though it can lie close in energy and have slopes of the other sign.", "notes": ["All the methods share a supercell and k-point that needn't have the host's symmetry. Where an unpaired electron has nearly equal orbitals to choose from, that can pick one or turn the dipole.", "r²SCAN has no value for the charge +1, since a carrier spread over the supercell."], "host_crystal": {"space_group": "P2/m", "a_b_c_Å": {"HSE06": [5.751, 3.292, 8.862], "DD-r²SCAN": [5.718, 3.272, 8.774], "r²SCAN": [5.758, 3.296, 8.828], "HSEsol": [5.709, 3.269, 8.758]}, "β_in_HSE06_degrees": 103.1, "volume_per_atom_Å3": {"HSE06": 11.67, "DD-r²SCAN": 11.42, "r²SCAN": 11.65, "HSEsol": 11.37}, "bulk_modulus_GPa": {"HSE06": 171, "DD-r²SCAN": 189, "r²SCAN": 176, "HSEsol": 187}, "elastic_constants_in_HSE06_GPa": {"C11": 278, "C12": 146, "C13": 133, "C15": 8, "C22": 283, "C23": 132, "C25": -10, "C33": 206, "C35": 2, "C44": 73, "C46": -11, "C55": 71, "C66": 66}, "band_gap_eV": {"HSE06": 3.03, "DD-r²SCAN": 4.2, "r²SCAN": 1.79, "HSEsol": 3.04}, "gap_under_pressure_meV_per_GPa": {"HSE06": 23.1, "DD-r²SCAN": 23.0, "r²SCAN": 19.7, "HSEsol": 22.7}, "dipole_to_add_per_unit_charge_for_the_conduction_band_in_HSE06_eV": [6.1, 8.3, 1.0, 0.0, 0.0, 0.0]}, "states": [{"charge": 1, "net_spin_μB": 1, "structure_in_HSE06": {"point_group_within_0.04_Å": "1", "in_words": "One Si has 4 O at 1.64 to 1.68 Å, and lies 0.30 Å from a site of Ga, which in the perfect crystal has 5 neighbours at a mean 1.96 Å. One Li has 4 O at 1.92 to 2.11 Å, and lies 0.16 Å from a site of Zn, which in the perfect crystal has 5 neighbours at a mean 2.06 Å. The host's other largest moves are O by 0.31 Å and O by 0.31 Å. The largest moments, in μB, are 0.80 on O.", "nearest_atoms_Å": ["Si 1.42 -0.76 -0.08", "Li -1.43 0.76 0.08", "O 3.01 -0.77 0.33", "O 0.67 0.65 0.32", "O 1.40 -0.78 -1.75", "O 0.64 -2.17 0.33", "O -2.52 -0.75 0.57", "O -1.43 0.89 -1.86", "O -2.49 2.47 0.25"]}, "Bader_charges_and_volumes_in_HSE06": "Si +3.29 e and 2.9 Å³; Li +0.90 e and 3.1 Å³; the perfect host's Ga +1.99 e and 8.0 Å³; the perfect host's In +1.98 e and 11.6 Å³; the perfect host's O -1.33 e and 13.1 Å³; the perfect host's Zn +1.35 e and 9.8 Å³", "elastic_dipole_eV": {"HSE06": [-3.6, -10.1, 4.5, 0.1, 0.7, -0.5], "DD-r²SCAN": [-4.0, -10.6, 4.9, 0.1, 0.7, -0.5], "HSEsol": [-4.3, -10.5, 4.2, 0.0, 0.7, -0.5]}, "relaxation_volume_Å3": {"HSE06": -0.9, "DD-r²SCAN": -1.1, "HSEsol": -1.6}, "relaxation_volume_with_the_Fermi_level_at_the_conduction_band_Å3": {"HSE06": 2.8, "DD-r²SCAN": 2.6, "HSEsol": 2.1}, "slopes_of_the_formation_energy": {"meV_per_%_of_biaxial_strain": {"(0 0 1)": {"HSE06": 194, "DD-r²SCAN": 206, "HSEsol": 200}}, "meV_per_%_of_strain_under_uniaxial_stress": {"[1 0 0]": {"HSE06": 26, "DD-r²SCAN": 25, "HSEsol": 25}}}}, {"charge": 0, "net_spin_μB": 0, "structure_in_HSE06": {"point_group_within_0.1_Å": "1", "in_words": "One Si has 4 O at 1.64 to 1.68 Å, and lies 0.30 Å from a site of Ga, which in the perfect crystal has 5 neighbours at a mean 1.96 Å. One Li has 3 O at 1.94 to 1.98 Å and 1 O at 2.23 Å, and lies on a site of Zn, which in the perfect crystal has 5 neighbours at a mean 2.06 Å. The host's other largest moves are O by 0.32 Å, O by 0.31 Å and O by 0.30 Å.", "nearest_atoms_Å": ["Si 1.47 -0.80 -0.09", "Li -1.48 0.80 0.09", "O 3.06 -0.83 0.29", "O 0.73 0.60 0.31", "O 1.44 -0.82 -1.77", "O 0.69 -2.22 0.30", "O -2.48 -0.80 0.55", "O -1.38 0.83 -1.87", "O -2.45 2.46 0.56"]}, "Bader_charges_and_volumes_in_HSE06": "Si +3.29 e and 2.9 Å³; Li +0.90 e and 3.2 Å³", "elastic_dipole_eV": {"HSE06": [-5.3, -9.1, -2.8, 0.0, 0.2, -0.5], "DD-r²SCAN": [-5.9, -9.7, -3.1, 0.0, 0.2, -0.4], "r²SCAN": [-5.7, -9.1, -2.9, 0.0, 0.3, -0.4], "HSEsol": [-6.0, -9.5, -3.4, 0.0, 0.1, -0.4]}, "relaxation_volume_Å3": {"HSE06": -4.6, "DD-r²SCAN": -4.6, "r²SCAN": -4.8, "HSEsol": -4.9}, "slopes_of_the_formation_energy": {"meV_per_%_of_biaxial_strain": {"(0 0 1)": {"HSE06": 108, "DD-r²SCAN": 117, "r²SCAN": 113, "HSEsol": 113}}, "meV_per_%_of_strain_under_uniaxial_stress": {"[1 0 0]": {"HSE06": 12, "DD-r²SCAN": 13, "r²SCAN": 15, "HSEsol": 14}}}}], "levels": [{"transition": "(+1/0)", "above_the_valence_band_eV": {"HSE06": 0.44, "DD-r²SCAN": 1.03, "HSEsol": 0.28}, "growth_of_its_distance_from_the_valence_band_meV_per_GPa": {"HSE06": -23, "DD-r²SCAN": -22, "HSEsol": -21}, "growth_of_its_distance_from_the_conduction_band_meV_per_GPa": {"HSE06": 46, "DD-r²SCAN": 45, "HSEsol": 43}}], "agreement_of_the_methods": "Each of the defect's volumes and slopes has 3 to 4 methods. Of the 9 that aren't close to zero, they agree on every sign, and their range is a median 8% of the largest size. They agree on the order of the charges' volumes.", "series_in_HSE06": {"hydrostatic_pressure": {"volume_change_%": [-1.5, 0.0, 1.5], "pressure_GPa": [2.68, 0.0, -2.45], "band_gap_eV": [3.092, 3.032, 2.974], "charge_+1": {"change_in_formation_energy_meV": [-22, 0, 8], "the_same_at_the_conduction_band_meV": [38, 0, -51], "mean_distance_from_Si_to_its_4_nearest_O_Å": [1.653, 1.656, 1.658], "mean_distance_from_Li_to_its_4_nearest_O_Å": [1.98, 2.0, 2.021]}, "charge_0": {"change_in_formation_energy_meV": [-82, 0, 65], "mean_distance_from_Si_to_its_4_nearest_O_Å": [1.654, 1.656, 1.658], "mean_distance_from_Li_to_its_3_nearest_O_Å": [1.947, 1.962, 1.978]}, "(+1/0)_above_the_valence_band_eV": [0.377, 0.437, 0.495]}, "biaxial_strain_on_(0 0 1)": {"strain_%": [-2.0, -1.0, 0.0, 1.0, 2.0], "stress_GPa": [-5.47, -2.64, 0.0, 2.47, 4.77], "volume_change_per_unit_strain": 0.71, "band_gap_eV": [3.303, 3.166, 3.032, 2.904, 2.783], "rise_of_the_valence_top_beyond_its_mean_slope_meV": [0, 0, 0, -1, -5], "charge_+1": {"change_in_formation_energy_meV": [-403, -198, 0, 184, 345], "the_same_at_the_conduction_band_meV": [-132, -65, 0, 56, 95], "mean_distance_from_Si_to_its_4_nearest_O_Å": [1.648, 1.652, 1.656, 1.659, 1.661], "mean_distance_from_Li_to_its_4_nearest_O_Å": [1.958, 1.979, 2.0, 2.023, 2.045]}, "charge_0": {"change_in_formation_energy_meV": [-243, -115, 0, 99, 174], "mean_distance_from_Si_to_its_4_nearest_O_Å": [1.648, 1.652, 1.656, 1.659, 1.662], "mean_distance_from_Li_to_its_3_nearest_O_Å": [1.946, 1.955, 1.962, 1.968, 1.97]}, "(+1/0)_above_the_valence_band_eV": [0.598, 0.521, 0.437, 0.352, 0.267]}, "uniaxial_stress_along_[1 0 0]": {"strain_%": [-1.0, 0.0, 1.0], "stress_GPa": [-1.73, 0.0, 1.7], "volume_change_per_unit_strain": 0.24, "band_gap_eV": [3.063, 3.032, 3.002], "charge_+1": {"change_in_formation_energy_meV": [-27, 0, 24], "the_same_at_the_conduction_band_meV": [3, 0, -7], "mean_distance_from_Si_to_its_4_nearest_O_Å": [1.655, 1.656, 1.656], "mean_distance_from_Li_to_its_4_nearest_O_Å": [1.99, 2.0, 2.011]}, "charge_0": {"change_in_formation_energy_meV": [-14, 0, 10], "mean_distance_from_Si_to_its_4_nearest_O_Å": [1.655, 1.656, 1.656], "mean_distance_from_Li_to_its_3_nearest_O_Å": [1.962, 1.962, 1.962]}, "(+1/0)_above_the_valence_band_eV": [0.451, 0.437, 0.424]}}, "run_times": ["HSE06 relaxation and search for lower states of the perfect supercell, in the DFT code (168 atoms): 39 s on one H100.", "HSE06 relaxation and search for lower states, in the DFT code, 2 runs (168 atoms): 41 to 45 s each on one H200.", "HSE06 relaxations and searches for lower states under strain of the perfect supercell, in the DFT code, 3 runs (168 atoms): 62 to 110 s each on one H200.", "HSE06 relaxations and searches for lower states under strain, in the DFT code, 2 runs (168 atoms): 233 to 238 s each on one H200.", "DD-r²SCAN relaxation and search for lower states of the perfect supercell, in the DFT code (168 atoms): 48 s on one H200.", "DD-r²SCAN relaxation and search for lower states, in the DFT code, 2 runs (168 atoms): 45 to 52 s each on one H200.", "r²SCAN relaxation and search for lower states of the perfect supercell, in the DFT code (168 atoms): 88 s on 16 vCPUs (AMD EPYC).", "r²SCAN relaxation and search for lower states, in the DFT code, 2 runs (168 atoms): 141 to 325 s each on 16 vCPUs (AMD EPYC, Intel Xeon).", "HSEsol relaxation and search for lower states of the perfect supercell, in the DFT code (168 atoms): 53 s on one H200.", "HSEsol relaxation and search for lower states, in the DFT code, 2 runs (168 atoms): 51 to 66 s each on one H200."]}